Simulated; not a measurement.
{"material": "P4/mmm TiAl(101) on Fm-3m Cs₂ZrCl₆(111)", "family": "metals on semiconductors and insulators", "design": {"substrate": "Cs2ZrCl6", "film": "TiAl", "fit": 1}, "method": "One abrupt interface between two stoichiometric slabs in vacuum, at 0 K, with the film strained to the substrate. Indices are on the axes of each space group's standard setting. Each crystal was relaxed beforehand in r²SCAN+rVV10 in VASP. The learned potential PET-MAD ranked its faces and endings, and with D3 chose the arrangement, and but for magnetic metals and some other magnets set the film's thinning and inner displacements and each slab's far face, which DFT holds as they are. r²SCAN+rVV10 in our DFT code (PAW, 480 eV, dipole correction) relaxed up to 6 Å on each side of the interface, and the same atoms of each slab alone, for up to three pairs of endings. The values are those of the pair with the highest work of separation less the cost of its two cuts, which is the potential's less what the bare slabs gain in DFT. Band edges are those of the unstrained bulk crystals in HSE06, plus any spin–orbit shift from r²SCAN in VASP, lined up by the atoms' potentials in each slab's middle, and followed to the interface along any field there.", "check_against_measurements": {"summary": "The barriers were compared with published measurements on 249 pairs, whatever face was measured and with a pair's two barriers related by its measured gap, and were 0.45 eV off for electrons and 0.53 for holes (root mean square), with the largest misses on wide gaps. Their differences between two substrates under one metal beat predicting none, though for electrons only narrowly without the gaps of over 5 eV, but those between two metals on one substrate didn't: they were 0.44 eV off against 0.38, though 70% of those measured at 0.2 eV or more had the right sign. The works were compared with those of 62 pairs, mostly from liquid drops on ceramics or glass and then raised by 28% (the median by which the solid metals' calculated surface energies exceed their liquids' measured surface tensions), and were 0.76 J/m² too high on average, most of all on nitrides, SiC and diamond, and their differences were worse than predicting none (1.04 against 0.54 J/m²). The dipole is unchecked. Where two metals' barriers were calculated to differ by 0.65 eV or more, the measured difference was typically a third of that, so a ranking of metals is the calculation's, and may not hold in real contacts. The 25 electron barriers that were calculated at 0.6 eV or less, with 1.5 eV or more for holes, were 0.5 eV too low on average. About a fifth of the library was added after this comparison: most of its magnets, ordered alloys and semimetals, every crystal of over 24 atoms, and those with Pr, Nd or a noble gas. Eleven electron barriers with those metals, seven of them Cr's, were then 0.77 eV off, or 0.43 without Cr on BN, which was 2.2 eV too low. Three more were stopped unfinished.", "properties": {"electron barrier": {"bar": "missed, with an error in a change of substrate of 0.63 eV, against a bar of 0.40 and 1.31 for predicting no change", "least_change_taken_as_resolved": "0.65 eV"}, "hole barrier": {"bar": "missed, with an error in a change of substrate of 0.80 eV, against a bar of 0.40 and 1.71 for predicting no change", "least_change_taken_as_resolved": "0.8 eV"}}, "failed": {"a barrier's change between two metals on one substrate": "an error of 0.44 eV, against a bar of 0.40 and 0.38 for predicting no change", "work of separation": "an error in a change of 1.04 J/m², against a bar of 0.45 and 0.54 for predicting no change"}}, "known_limit": "Against measurements of liquid metals on crystals with a gap, this method's works of separation did worse than predicting no change. They are those of ideal, clean faces, and can be many times the measured ones, above all on diamond, SiC and nitrides. Our DFT code often warns that a k-mesh, which is shifted off Γ, lacks the crystal's symmetry. For 107 bulk crystals with that warning, the HSE06 gaps were within 0.1 eV of VASP's. Its effect on the slabs is untested.", "warnings": ["Nothing tests how far the two crystals would react in time, or whether this interface could be grown. Other faces, endings or oxygen contents can give very different values."], "substrate": {"formula": "Cs2ZrCl6", "space_group": "Fm-3m", "lattice_lengths_A": [10.317, 10.317, 10.317], "face": "(111)", "cells_in_the_ending": 1, "outer_planes_before_relaxing": "CsCl₃, Zr at 1.5 Å, CsCl₃ at 2.9 Å", "on_the_relaxed_bare_face": "each element's outermost atom lies at a depth of 0.0 Å for Cl, 0.0 Å for Cs and 1.4 Å for Zr", "hse06_gap_eV": 4.92, "r2scan_rvv10_gap_without_spin_orbit_coupling_eV": 4.04, "spin_orbit_coupling_included": true, "bare_ionisation_energy_eV": 7.65, "bare_electron_affinity_eV": 2.72}, "film": {"formula": "TiAl", "space_group": "P4/mmm", "lattice_lengths_A": [2.806, 2.806, 4.061], "face": "(101)", "cells_in_the_ending": 1, "outer_planes_before_relaxing": "TiAl, TiAl at 2.3 Å", "on_the_relaxed_bare_face": "each element's outermost atom lies at a depth of 0.0 Å for Al and 0.2 Å for Ti", "note": "The lattice lengths are the unstrained crystal's, and the bare levels the strained film's.", "bare_work_function_eV": 4.45}, "fit": "7 cells of TiAl(101) on 2 of Cs₂ZrCl₆(111), with [12-1] along [10-1], in 92.2 Å² and 142 atoms; the film is strained by −1.7% and −3.2% in the plane and +1.0% along its normal", "values": {"electron_barrier_eV": 0.49, "hole_barrier_eV": 4.43, "work_of_separation_J_per_m2": 0.33, "shortest_distance_across_A": 2.64, "interface_dipole_eV": 1.23}, "standard_errors": {}, "definitions": {"electron_barrier_eV": "The substrate's conduction edge less the Fermi level.", "hole_barrier_eV": "The Fermi level less the substrate's valence edge.", "work_of_separation_J_per_m2": "The energy to part the interface into two relaxed slabs, with the film still strained.", "shortest_distance_across_A": "The shortest distance between an atom of the substrate and one of the film.", "interface_dipole_eV": "How far joining raises the film's levels against the substrate's, from where a common vacuum level puts them."}, "search": ["the learned potential PET-MAD, with D3's dispersion, relaxed 32 placings, and has a work of separation of 0.39 J/m² for this one", "Cs₂ZrCl₆ ends, before relaxing and in one cell of its face, in CsCl₃, Zr at 1.5 Å, CsCl₃ at 2.9 Å", "TiAl ends, before relaxing and in one cell of its face, in TiAl, TiAl at 2.3 Å", "TiAl's (101) is (111) on the fcc-like axes that are often used for it"], "other_endings": [], "bonding": "shortest distance across 2.64 Å (Ti–Cl, the film's atom first); contacts within 1.17 times their covalent radii and 0.7 Å of both atoms' shortest: Ti–Cl 3.3 per nm² at 2.64–2.71 Å, Al–Cs 3.3 per nm² at 3.77–3.82 Å, Ti–Cs 3.3 per nm² at 3.88–3.99 Å", "structure": {"cell_A": [[7.295, 0.0, 0.0], [0.0, 12.636, 0.0], [0.0, 0.0, 48.0]], "symbols": "Cs Cl Cl Cl Zr Cl Cl Cl Cs Cs Cl Cl Cl Zr Cl Cl Cl Cs Cs Cl Cl Cl Zr Cl Cl Cl Cs Cs Cl Cl Cl Zr Cl Cl Cl Cs Cs Cl Cl Cl Zr Cl Cl Cl Cs Cs Cl Cl Cl Zr Cl Cl Cl Cs Cs Cl Cl Cl Zr Cl Cl Cl Cs Cs Cl Cl Cl Zr Cl Cl Cl Cs Ti Al Ti Al Ti Al Ti Al Ti Al Ti Al Ti Al Ti Al Ti Al Ti Al Ti Al Ti Al Ti Al Ti Al Ti Al Ti Al Ti Al Ti Al Ti Al Ti Al Ti Al Ti Al Ti Al Ti Al Ti Al Ti Al Ti Al Ti Al Ti Al Ti Al Ti Al Ti Al Ti Al Ti Al Ti Al", "substrate_atoms": 72, "positions_from_the_learned_potential_A": [[0.0, 4.21, 7.34], [5.53, 1.02, 7.29], [3.65, 4.29, 7.28], [1.76, 1.02, 7.29], [3.65, 6.32, 8.68], [5.38, 5.32, 10.14], [7.29, 2.01, 10.14], [1.91, 5.32, 10.14], [3.65, 2.11, 10.24], [3.65, 6.32, 13.23], [1.9, 3.12, 13.29], [3.65, 0.09, 13.29], [5.4, 3.12, 13.29], [3.65, 2.11, 14.72], [5.4, 1.1, 16.15], [3.65, 4.13, 16.15], [1.9, 1.1, 16.15], [0.0, 4.21, 16.21], [3.65, 2.11, 19.18], [5.55, 5.22, 19.24], [7.3, 2.19, 19.24], [1.75, 5.22, 19.24], [0.0, 4.21, 20.67], [1.75, 3.2, 22.1], [0.0, 6.23, 22.1], [5.55, 3.2, 22.1], [3.65, 6.32, 22.16], [0.01, 4.22, 24.98], [5.6, 1.06, 25.37], [3.56, 4.32, 25.29], [1.68, 1.09, 25.52], [7.22, 0.01, 26.9], [5.64, 5.27, 27.9], [6.98, 1.88, 28.62], [2.3, 5.43, 28.59], [3.62, 2.19, 27.9], [3.65, 10.53, 7.34], [1.88, 7.34, 7.29], [7.29, 10.61, 7.28], [5.4, 7.34, 7.29], [7.29, 0.0, 8.68], [1.73, 11.64, 10.14], [3.65, 8.32, 10.14], [5.56, 11.63, 10.14], [0.0, 8.43, 10.24], [0.0, 12.64, 13.23], [5.55, 9.43, 13.29], [0.0, 6.4, 13.29], [1.75, 9.43, 13.29], [7.3, 8.42, 14.72], [1.75, 7.41, 16.15], [7.3, 10.44, 16.15], [5.55, 7.41, 16.15], [3.65, 10.53, 16.21], [7.3, 8.42, 19.18], [1.9, 11.54, 19.24], [3.65, 8.51, 19.24], [5.4, 11.54, 19.24], [3.65, 10.53, 20.67], [5.4, 9.52, 22.1], [3.65, 12.55, 22.1], [1.9, 9.52, 22.1], [0.0, 12.64, 22.16], [3.71, 10.54, 25.03], [1.9, 7.24, 25.36], [0.2, 10.68, 25.43], [5.39, 7.33, 25.14], [3.78, 6.34, 26.7], [1.64, 11.86, 28.64], [3.81, 8.42, 28.02], [5.4, 11.48, 28.03], [0.05, 8.38, 27.87], [4.71, 7.72, 40.58], [2.11, 6.83, 40.72], [2.61, 5.31, 38.28], [3.13, 8.02, 38.3], [3.64, 6.5, 35.97], [4.16, 9.21, 35.97], [4.67, 7.7, 33.69], [2.07, 6.77, 33.63], [2.53, 5.24, 31.18], [3.05, 7.94, 31.29], [6.79, 5.92, 40.58], [4.2, 5.02, 40.72], [4.7, 3.5, 38.28], [5.22, 6.21, 38.3], [5.73, 4.69, 35.97], [6.25, 7.4, 35.97], [6.74, 5.87, 33.68], [4.14, 4.99, 33.62], [4.63, 3.44, 31.44], [5.14, 6.15, 31.26], [2.62, 9.53, 40.58], [0.03, 8.63, 40.72], [0.53, 7.11, 38.28], [1.05, 9.82, 38.3], [1.56, 8.3, 35.97], [2.08, 11.01, 35.97], [2.59, 9.49, 33.66], [7.27, 8.58, 33.67], [0.46, 7.04, 31.45], [0.96, 9.71, 31.33], [5.75, 0.5, 40.58], [3.15, 12.24, 40.72], [3.66, 10.72, 38.28], [4.18, 0.79, 38.3], [4.69, 11.91, 35.97], [5.21, 1.98, 35.97], [5.73, 0.47, 33.64], [3.1, 12.21, 33.61], [3.59, 10.65, 31.36], [4.12, 0.73, 31.32], [0.54, 11.33, 40.58], [5.24, 10.44, 40.72], [5.74, 8.92, 38.28], [6.26, 11.63, 38.3], [6.77, 10.11, 35.97], [7.29, 0.18, 35.97], [0.51, 11.3, 33.64], [5.19, 10.41, 33.65], [5.67, 8.85, 31.44], [6.19, 11.54, 31.29], [3.67, 2.31, 40.58], [1.07, 1.41, 40.72], [1.57, 12.53, 38.28], [2.09, 2.6, 38.3], [2.6, 1.08, 35.97], [3.12, 3.79, 35.97], [3.64, 2.28, 33.69], [1.02, 1.36, 33.59], [1.5, 12.43, 31.2], [2.05, 2.52, 31.33], [1.58, 4.11, 40.58], [6.28, 3.22, 40.72], [6.78, 1.7, 38.28], [0.01, 4.41, 38.3], [0.52, 2.89, 35.97], [1.04, 5.6, 35.97], [1.56, 4.08, 33.64], [6.25, 3.16, 33.62], [6.75, 1.63, 31.18], [7.22, 4.33, 31.3]], "relaxed_positions_A": [[0.0, 4.21, 7.34], [5.53, 1.02, 7.29], [3.65, 4.29, 7.28], [1.76, 1.02, 7.29], [3.65, 6.32, 8.68], [5.38, 5.32, 10.14], [7.29, 2.01, 10.14], [1.91, 5.32, 10.14], [3.65, 2.11, 10.24], [3.65, 6.32, 13.23], [1.9, 3.12, 13.29], [3.65, 0.09, 13.29], [5.4, 3.12, 13.29], [3.65, 2.11, 14.72], [5.4, 1.1, 16.15], [3.65, 4.13, 16.15], [1.9, 1.1, 16.15], [0.0, 4.21, 16.21], [3.65, 2.11, 19.18], [5.55, 5.22, 19.24], [7.3, 2.19, 19.24], [1.75, 5.22, 19.24], [0.0, 4.21, 20.67], [1.75, 3.2, 22.1], [0.0, 6.23, 22.1], [5.55, 3.2, 22.1], [3.65, 6.32, 22.16], [-0.01, 4.21, 25.07], [5.58, 1.08, 25.27], [3.57, 4.32, 25.21], [1.68, 1.06, 25.43], [7.19, 0.02, 26.82], [5.61, 5.31, 27.86], [6.99, 1.9, 28.49], [2.24, 5.37, 28.48], [3.62, 2.19, 27.9], [3.65, 10.53, 7.34], [1.88, 7.34, 7.29], [7.29, 10.61, 7.28], [5.4, 7.34, 7.29], [7.29, 0.0, 8.68], [1.73, 11.64, 10.14], [3.65, 8.32, 10.14], [5.56, 11.63, 10.14], [0.0, 8.43, 10.24], [0.0, 12.64, 13.23], [5.55, 9.43, 13.29], [0.0, 6.4, 13.29], [1.75, 9.43, 13.29], [7.3, 8.42, 14.72], [1.75, 7.41, 16.15], [7.3, 10.44, 16.15], [5.55, 7.41, 16.15], [3.65, 10.53, 16.21], [7.3, 8.42, 19.18], [1.9, 11.54, 19.24], [3.65, 8.51, 19.24], [5.4, 11.54, 19.24], [3.65, 10.53, 20.67], [5.4, 9.52, 22.1], [3.65, 12.55, 22.1], [1.9, 9.52, 22.1], [0.0, 12.64, 22.16], [3.68, 10.54, 25.08], [1.87, 7.22, 25.26], [0.15, 10.67, 25.35], [5.38, 7.33, 25.09], [3.74, 6.34, 26.66], [1.6, 11.86, 28.55], [3.72, 8.44, 27.92], [5.36, 11.52, 27.94], [0.03, 8.38, 27.89], [4.73, 7.72, 40.6], [2.13, 6.83, 40.74], [2.63, 5.31, 38.3], [3.15, 8.02, 38.32], [3.66, 6.5, 35.99], [4.18, 9.21, 35.99], [4.69, 7.7, 33.72], [2.1, 6.77, 33.65], [2.55, 5.23, 31.14], [3.1, 7.94, 31.31], [6.81, 5.92, 40.6], [4.22, 5.03, 40.74], [4.72, 3.51, 38.3], [5.24, 6.21, 38.32], [5.75, 4.7, 35.99], [6.27, 7.4, 35.99], [6.76, 5.86, 33.69], [4.15, 5.0, 33.64], [4.65, 3.44, 31.49], [5.18, 6.16, 31.27], [2.64, 9.53, 40.6], [0.05, 8.64, 40.74], [0.55, 7.12, 38.3], [1.07, 9.82, 38.32], [1.58, 8.31, 35.99], [2.1, 11.01, 35.99], [2.59, 9.48, 33.68], [7.29, 8.59, 33.7], [0.5, 7.03, 31.49], [0.98, 9.7, 31.36], [5.77, 0.5, 40.6], [3.17, 12.25, 40.74], [3.68, 10.73, 38.3], [4.2, 0.8, 38.32], [4.71, 11.92, 35.99], [5.23, 1.99, 35.99], [5.72, 0.46, 33.65], [3.1, 12.22, 33.64], [3.59, 10.68, 31.43], [4.14, 0.74, 31.34], [0.56, 11.34, 40.6], [5.26, 10.44, 40.74], [5.76, 8.92, 38.3], [6.28, 11.63, 38.32], [6.79, 10.11, 35.99], [7.31, 0.18, 35.99], [0.51, 11.29, 33.65], [5.2, 10.41, 33.68], [5.7, 8.84, 31.5], [6.18, 11.52, 31.32], [3.69, 2.31, 40.6], [1.09, 1.42, 40.74], [1.59, 12.53, 38.3], [2.11, 2.6, 38.32], [2.62, 1.09, 35.99], [3.14, 3.79, 35.99], [3.65, 2.29, 33.73], [1.04, 1.36, 33.59], [1.51, 12.41, 31.13], [2.07, 2.53, 31.35], [1.6, 4.11, 40.6], [6.3, 3.22, 40.74], [6.8, 1.7, 38.3], [0.03, 4.41, 38.32], [0.54, 2.89, 35.99], [1.06, 5.6, 35.99], [1.57, 4.08, 33.66], [6.28, 3.15, 33.64], [6.78, 1.62, 31.18], [7.23, 4.32, 31.33]], "largest_force_eV_per_A": 0.05}, "run_times": ["structure search with the learned potential PET-MAD and D3 (142 atoms): 187 s on 16 vCPUs (AMD EPYC).", "r²SCAN+rVV10 potentials and edges of a bulk crystal in our DFT code (9 atoms): 8 s on 16 vCPUs (AMD EPYC).", "HSE06 band edges of a bulk crystal in our DFT code (9 atoms): 10 s on 16 vCPUs (AMD EPYC).", "r²SCAN+rVV10 relaxation of a slab in our DFT code, 3 runs (70 to 142 atoms): 34 to 366 s each on 16 vCPUs (AMD EPYC).", "r²SCAN+rVV10 single point of a slab in our DFT code (142 atoms): 246 s on 60 vCPUs (AMD EPYC).", "r²SCAN+rVV10 single point of a slab in our DFT code, 2 runs (70 to 72 atoms): 75 to 123 s each on 16 vCPUs (AMD EPYC, Intel Xeon)."]}